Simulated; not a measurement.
{"material": "P4₂/mnm MgF₂(100) on Fm-3m MgO(100)", "family": "junctions of semiconductors and insulators", "design": {"substrate": "MgO", "film": "MgF2", "fit": 1}, "method": "One abrupt interface between two stoichiometric slabs in vacuum, at 0 K, with the film strained to the substrate. Indices are on the axes of each space group's standard setting. Each crystal was relaxed beforehand in r²SCAN+rVV10 in VASP. The learned potential PET-MAD ranked its faces and endings, and with D3 chose the arrangement, and but for magnetic metals and some other magnets set the film's thinning and inner displacements and each slab's far face, which DFT holds as they are. r²SCAN+rVV10 in our DFT code (PAW, 480 eV, dipole correction) relaxed up to 6 Å on each side of the interface, and the same atoms of each slab alone, for up to three pairs of endings. The values are those of the pair with the highest work of separation less the cost of its two cuts, which is the potential's less what the bare slabs gain in DFT. Band edges are those of the unstrained bulk crystals in HSE06, plus any spin–orbit shift from r²SCAN in VASP, lined up by the atoms' potentials in each slab's middle, and followed to the interface along any field there.", "check_against_measurements": {"summary": "The valence offsets were compared with published measurements on 103 pairs, whatever face was measured, and the conduction offsets on 40, many of them derived from measured gaps. They were 0.91 and 0.93 eV off (root mean square). Half of the valence offsets were within 0.38 eV, but 19 missed by over 1 eV, and the worst by 3.9 eV. Sorted afterwards, those with a face that is said to be made neutral by a partly filled plane, or with a warning of a field, did no better than predicting no change, and those with a gap of over 6 eV were about 1.2 eV off. The work and the dipole are unchecked. About a fifth of the library was added after this comparison: most of its magnets, ordered alloys and semimetals, every crystal of over 24 atoms, and those with Pr, Nd or a noble gas.", "properties": {"valence offset": {"bar": "missed, with a mean error in a change of 0.92 eV, against a bar of 0.35 and 1.76 for predicting no change", "least_change_taken_as_resolved": "0.95 eV"}, "conduction offset": {"bar": "missed, with a mean error in a change of 0.70 eV, against a bar of 0.35 and 1.42 for predicting no change", "least_change_taken_as_resolved": "0.95 eV"}}}, "known_limit": "Our DFT code often warns that a k-mesh, which is shifted off Γ, lacks the crystal's symmetry. For 107 bulk crystals with that warning, the HSE06 gaps were within 0.1 eV of VASP's. Its effect on the slabs is untested.", "warnings": ["Nothing tests how far the two crystals would react in time, or whether this interface could be grown. Other faces, endings or oxygen contents can give very different values."], "caution": "Some of these results are doubtful; see the notes after them.", "substrate": {"formula": "MgO", "space_group": "Fm-3m", "lattice_lengths_A": [4.185, 4.185, 4.185], "face": "(100)", "cells_in_the_ending": 1, "outer_planes_before_relaxing": "MgO, MgO at 2.1 Å", "on_the_relaxed_bare_face": "each element's outermost atom lies at a depth of 0.0 Å for O and 0.0 Å for Mg", "hse06_gap_eV": 6.69, "r2scan_rvv10_gap_without_spin_orbit_coupling_eV": 5.78, "spin_orbit_coupling_included": false, "bare_ionisation_energy_eV": 6.3, "bare_electron_affinity_eV": -0.39}, "film": {"formula": "MgF2", "space_group": "P4_2/mnm", "lattice_lengths_A": [4.586, 4.586, 3.027], "face": "(100)", "cells_in_the_ending": 1, "outer_planes_before_relaxing": "F, Mg at 0.9 Å, F at 1.8 Å, F at 2.3 Å", "on_the_relaxed_bare_face": "each element's outermost atom lies at a depth of 0.0 Å for F and 1.0 Å for Mg", "note": "The lattice lengths are the unstrained crystal's, and the bare levels the strained film's.", "hse06_gap_eV": 9.63, "r2scan_rvv10_gap_without_spin_orbit_coupling_eV": 8.14, "spin_orbit_coupling_included": false, "bare_ionisation_energy_eV": 11.62, "bare_electron_affinity_eV": 1.98}, "fit": "2 cells of MgF₂(100) on 3 of MgO(100), with [001] along [011], in 26.3 Å² and 102 atoms; the film is strained by −2.2% and −3.2% in the plane and +3.2% along its normal", "values": {"valence_offset_eV": -4.87, "conduction_offset_eV": -1.93, "work_of_separation_J_per_m2": 0.93, "shortest_distance_across_A": 1.98, "interface_dipole_eV": 0.44, "alignment": "staggered (type II), with the lower conduction edge in MgF₂ and the higher valence edge in MgO"}, "standard_errors": {}, "definitions": {"valence_offset_eV": "The film's valence edge less the substrate's.", "conduction_offset_eV": "The film's conduction edge less the substrate's.", "work_of_separation_J_per_m2": "The energy to part the interface into two relaxed slabs, with the film still strained.", "shortest_distance_across_A": "The shortest distance between an atom of the substrate and one of the film.", "interface_dipole_eV": "How far joining raises the film's levels against the substrate's, from where a common vacuum level puts them."}, "search": ["the learned potential PET-MAD, with D3's dispersion, relaxed 32 placings, and has a work of separation of 1.21 J/m² for this one", "MgO ends, before relaxing and in one cell of its face, in MgO, MgO at 2.1 Å", "MgF₂ ends, before relaxing and in one cell of its face, in F, Mg at 0.9 Å, F at 1.8 Å, F at 2.3 Å"], "other_endings": [], "bonding": "shortest distance across 1.98 Å (F–Mg, the film's atom first); contacts within 1.17 times their covalent radii and 0.7 Å of both atoms' shortest: F–Mg 11.4 per nm² at 1.98–2.27 Å, Mg–O 3.8 per nm² at 2.03 Å", "structure": {"cell_A": [[2.959, 0.0, 0.0], [0.0, 8.877, 0.0], [0.0, 0.0, 50.4]], "symbols": "Mg O Mg O Mg O Mg O Mg O Mg O Mg O Mg O Mg O Mg O Mg O Mg O Mg O Mg O Mg O Mg O Mg O Mg O Mg O Mg O Mg O Mg O Mg O Mg O Mg O Mg O Mg O F Mg F F Mg F F Mg F F Mg F F Mg F F Mg F F Mg F F Mg F F Mg F F Mg F F Mg F F Mg F F Mg F F Mg F F Mg F F Mg F", "substrate_atoms": 54, "positions_from_the_learned_potential_A": [[2.96, 8.88, 6.63], [1.48, 1.48, 6.61], [1.48, 1.48, 8.71], [2.96, 8.88, 8.73], [2.96, 2.96, 10.81], [1.48, 1.48, 10.83], [1.48, 1.48, 12.91], [0.0, 2.96, 12.91], [0.0, 0.0, 15.0], [1.48, 1.48, 15.0], [1.48, 1.48, 17.09], [2.96, 0.0, 17.09], [0.0, 8.87, 19.2], [1.48, 1.47, 19.17], [1.48, 1.49, 21.28], [0.0, 8.86, 21.28], [0.0, 0.07, 23.36], [1.48, 1.48, 23.32], [2.96, 2.96, 6.63], [1.48, 4.44, 6.61], [1.48, 4.44, 8.71], [2.96, 2.96, 8.73], [2.96, 5.92, 10.81], [1.48, 4.44, 10.83], [1.48, 4.44, 12.91], [0.0, 5.92, 12.91], [0.0, 2.96, 15.0], [1.48, 4.44, 15.0], [1.48, 4.44, 17.09], [2.96, 2.96, 17.09], [0.0, 2.96, 19.19], [1.48, 4.44, 19.17], [1.48, 4.44, 21.28], [0.0, 2.96, 21.23], [0.0, 2.98, 23.36], [1.48, 4.44, 23.3], [2.96, 5.92, 6.63], [1.48, 7.4, 6.61], [1.48, 7.4, 8.71], [2.96, 5.92, 8.73], [2.96, 8.88, 10.81], [1.48, 7.4, 10.83], [1.48, 7.4, 12.91], [0.0, 8.88, 12.91], [0.0, 5.92, 15.0], [1.48, 7.4, 15.0], [1.48, 7.4, 17.09], [2.96, 5.92, 17.09], [0.0, 5.92, 19.2], [1.48, 7.4, 19.17], [1.48, 7.39, 21.32], [0.0, 5.94, 21.27], [0.0, 5.83, 23.42], [1.48, 7.39, 23.48], [1.48, 4.97, 43.79], [0.0, 4.31, 42.82], [1.49, 3.21, 42.01], [0.01, 5.49, 41.28], [1.48, 6.48, 40.43], [0.01, 3.01, 39.57], [1.48, 5.22, 38.92], [0.01, 4.27, 38.05], [1.48, 3.33, 37.16], [0.01, 5.55, 36.57], [1.49, 6.48, 35.68], [0.01, 2.98, 34.8], [1.48, 5.2, 34.2], [0.01, 4.27, 33.32], [1.48, 3.33, 32.43], [0.01, 5.55, 31.83], [1.49, 6.48, 30.95], [0.01, 2.98, 30.0], [1.48, 5.27, 29.36], [0.0, 4.27, 28.58], [1.48, 3.66, 27.5], [0.01, 6.16, 25.59], [1.48, 7.42, 25.54], [0.0, 2.86, 25.34], [1.48, 0.54, 43.79], [0.0, 8.75, 42.82], [1.49, 7.65, 42.01], [0.01, 1.05, 41.28], [1.48, 2.04, 40.43], [0.01, 7.45, 39.57], [1.48, 0.78, 38.92], [0.01, 8.7, 38.05], [1.48, 7.77, 37.16], [0.01, 1.11, 36.57], [1.49, 2.05, 35.68], [0.01, 7.42, 34.8], [1.48, 0.76, 34.2], [0.01, 8.7, 33.32], [1.48, 7.77, 32.43], [0.01, 1.11, 31.83], [1.49, 2.05, 30.95], [0.01, 7.37, 30.0], [1.48, 0.71, 29.51], [0.0, 8.7, 28.57], [1.49, 7.85, 27.53], [0.01, 1.39, 27.38], [1.48, 2.07, 26.25], [0.0, 8.79, 25.4]], "relaxed_positions_A": [[2.96, 8.88, 6.63], [1.48, 1.48, 6.61], [1.48, 1.48, 8.71], [2.96, 8.88, 8.73], [2.96, 2.96, 10.81], [1.48, 1.48, 10.83], [1.48, 1.48, 12.91], [0.0, 2.96, 12.91], [0.0, 0.0, 15.0], [1.48, 1.48, 15.0], [1.48, 1.48, 17.09], [2.96, 0.0, 17.09], [0.0, 8.87, 19.2], [1.48, 1.47, 19.19], [1.48, 1.49, 21.3], [0.0, 8.87, 21.32], [0.0, 0.06, 23.38], [1.48, 1.48, 23.43], [2.96, 2.96, 6.63], [1.48, 4.44, 6.61], [1.48, 4.44, 8.71], [2.96, 2.96, 8.73], [2.96, 5.92, 10.81], [1.48, 4.44, 10.83], [1.48, 4.44, 12.91], [0.0, 5.92, 12.91], [0.0, 2.96, 15.0], [1.48, 4.44, 15.0], [1.48, 4.44, 17.09], [2.96, 2.96, 17.09], [0.0, 2.96, 19.19], [1.48, 4.44, 19.19], [1.48, 4.44, 21.28], [0.0, 2.95, 21.27], [0.0, 3.0, 23.38], [1.48, 4.44, 23.32], [2.96, 5.92, 6.63], [1.48, 7.4, 6.61], [1.48, 7.4, 8.71], [2.96, 5.92, 8.73], [2.96, 8.88, 10.81], [1.48, 7.4, 10.83], [1.48, 7.4, 12.91], [0.0, 8.88, 12.91], [0.0, 5.92, 15.0], [1.48, 7.4, 15.0], [1.48, 7.4, 17.09], [2.96, 5.92, 17.09], [0.0, 5.92, 19.19], [1.48, 7.4, 19.2], [1.48, 7.39, 21.31], [0.0, 5.94, 21.29], [0.0, 5.82, 23.41], [1.48, 7.38, 23.52], [1.48, 4.98, 43.74], [0.0, 4.32, 42.77], [1.48, 3.22, 41.96], [0.0, 5.5, 41.23], [1.48, 6.49, 40.38], [0.0, 3.02, 39.52], [1.48, 5.23, 38.87], [0.0, 4.27, 38.0], [1.48, 3.33, 37.11], [0.0, 5.55, 36.52], [1.48, 6.49, 35.63], [0.0, 2.99, 34.74], [1.48, 5.21, 34.15], [0.0, 4.27, 33.26], [1.48, 3.33, 32.38], [0.0, 5.55, 31.78], [1.48, 6.49, 30.9], [0.0, 3.01, 30.0], [1.48, 5.26, 29.34], [0.0, 4.26, 28.5], [1.48, 3.61, 27.48], [0.0, 6.14, 25.66], [1.48, 7.38, 25.55], [0.0, 2.93, 25.36], [1.48, 0.54, 43.74], [0.0, 8.76, 42.77], [1.48, 7.66, 41.96], [0.0, 1.06, 41.23], [1.48, 2.05, 40.38], [0.0, 7.45, 39.52], [1.48, 0.79, 38.87], [0.0, 8.71, 38.0], [1.48, 7.77, 37.11], [0.0, 1.11, 36.52], [1.48, 2.05, 35.63], [0.0, 7.43, 34.74], [1.48, 0.77, 34.15], [0.0, 8.71, 33.26], [1.48, 7.77, 32.38], [0.0, 1.11, 31.78], [1.48, 2.05, 30.9], [0.0, 7.4, 30.0], [1.48, 0.7, 29.51], [0.0, 8.72, 28.53], [1.48, 7.83, 27.55], [0.0, 1.39, 27.35], [1.48, 2.01, 26.12], [0.0, 8.77, 25.44]], "largest_force_eV_per_A": 0.075}, "notes_on_the_results": {"warnings": ["The joined cell has rearranged, moving an atom of F in MgF₂ by 1.5 Å, and another search could end elsewhere."]}, "run_times": ["structure search with the learned potential PET-MAD and D3 (102 atoms): 206 s on 16 vCPUs (AMD EPYC).", "r²SCAN+rVV10 potentials and edges of a bulk crystal in our DFT code, 2 runs (2 to 6 atoms): 3 to 6 s each on 16 vCPUs (AMD EPYC, Intel Xeon).", "HSE06 band edges of a bulk crystal in our DFT code, 2 runs (2 to 6 atoms): 4 to 5 s each on 16 vCPUs (AMD EPYC, Intel Xeon).", "r²SCAN+rVV10 relaxation of a slab in our DFT code, 3 runs (48 to 102 atoms): 35 to 142 s each on 16 vCPUs (AMD EPYC).", "r²SCAN+rVV10 single point of a slab in our DFT code, 3 runs (48 to 102 atoms): 14 to 94 s each on 16 vCPUs (AMD EPYC)."]}